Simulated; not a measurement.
{"series": "Reactions with SiH4 in the gas: silylation, by its H–SiH3, at a precursor's CH3O", "what_changes": "the precursor, which may be a fragment of one or the product of its earlier exchanges, and may never have been made", "about": "These values are gathered from the members' own records, and the series may have further members that aren't given here. A pair of members is compared in the methods that have both. The methods disagree on it if two put it in opposite orders, each by more than any stated margin, and it's otherwise too close to tell if one is within that margin. Signs are counted likewise. A percentage is null where the mean size is within the margin. Agreement between methods doesn't show that they're right.", "quantities": [{"quantity": "the reaction's enthalpy at 298 K, in kJ/mol", "methods_and_checks": ["Single points in def2-TZVPD in PySCF, on ωB97X-D3(BJ) structures (or in a few cases ωB97X-V's) that the learned potential OrbMol-v2 proposed, with harmonic thermal terms. Each is one reaction of free molecules in the gas, which was listed by rule, and the pair may react faster in another way. Against measurements on small molecules, ωB97M-V missed three of our five marks. Its reaction enthalpies are off by 7 kJ/mol on average (8%) in 27 cases with no transition metal, which passed, and by 20 (24%) in 14 with one, which missed. Its 16 rates of abstraction are off threefold on average, which passed. Its 12 other rates are off twentyfold, and their changes between like cases by 106%, which missed. The worst are its only two of transition metals: Ti(NMe2)4 with NH3 is ten million times too slow, for no known reason, and Fe(CO)4 with H2, which changes spin, 20,000 times too fast. Its 20 activation energies are off by 7 kJ/mol (42%), which missed. In that order CCSD(T), which lacks that Ti case, is off by 6%, 16%, elevenfold, eightfold and 21%. Four more cases have no calculated rate. Nearly all the rates are of silanes and germanes, and none is of Mo, W, Ru, Rh or Ir, nor of an exchange between centres, a silylation, an addition to an oxo or a transfer of O."], "members": [{"member": "Hf(CH3O)4 + SiH4 → Hf(CH3O)3(SiH3) + CH3OH", "ωB97M-V": 159.8, "PW6B95-D3(BJ)": 155.4, "PBE0-D3(BJ)": 144.3, "r²SCAN-D4": 158.1}, {"member": "Nb(CH3O)5 + SiH4 → Nb(CH3O)4(SiH3) + CH3OH", "ωB97M-V": 115.2, "PW6B95-D3(BJ)": 108.6, "PBE0-D3(BJ)": 100.9, "r²SCAN-D4": 121.1}, {"member": "Si(OCH3)4 + SiH4 → CH3OSi(OCH3)(SiH3)OCH3 + CH3OH", "ωB97M-V": 140.9, "PW6B95-D3(BJ)": 131.3, "PBE0-D3(BJ)": 119.4, "r²SCAN-D4": 134.3}, {"member": "Ta(CH3O)5 + SiH4 → Ta(CH3O)4(SiH3) + CH3OH", "ωB97M-V": 129.6, "PW6B95-D3(BJ)": 121.4, "PBE0-D3(BJ)": 112.6, "r²SCAN-D4": 130.5}], "agreement": {"margin": 4.0, "all methods": {"on_each_member's_sign": {"agree": 4, "disagree": 0}, "on_each_pair's_order": {"agree": 5, "disagree": 0, "too_close_to_tell": 1}}, "PW6B95-D3(BJ) against ωB97M-V": {"on_each_member's_sign": {"agree": 4, "disagree": 0}, "on_each_pair's_order": {"agree": 6, "disagree": 0}, "mean_difference": -7.2, "mean_absolute_difference_as_percent_of_the_mean_size": 5.3, "mean_absolute_difference_in_changes_between_members_as_percent_of_their_mean_size": 11.9}, "PBE0-D3(BJ) against ωB97M-V": {"on_each_member's_sign": {"agree": 4, "disagree": 0}, "on_each_pair's_order": {"agree": 6, "disagree": 0}, "mean_difference": -17.1, "mean_absolute_difference_as_percent_of_the_mean_size": 12.5, "mean_absolute_difference_in_changes_between_members_as_percent_of_their_mean_size": 15.9}, "r²SCAN-D4 against ωB97M-V": {"on_each_member's_sign": {"agree": 4, "disagree": 0}, "on_each_pair's_order": {"agree": 5, "disagree": 0, "too_close_to_tell": 1}, "mean_difference": -0.375, "mean_absolute_difference_as_percent_of_the_mean_size": 2.8, "mean_absolute_difference_in_changes_between_members_as_percent_of_their_mean_size": 27.6}}}, {"quantity": "the enthalpy of the fastest path's highest saddle over the free reactants at 298 K, in kJ/mol", "methods_and_checks": ["Single points in def2-TZVPD in PySCF, on ωB97X-D3(BJ) structures (or in a few cases ωB97X-V's) that the learned potential OrbMol-v2 proposed, with harmonic thermal terms. Each is one reaction of free molecules in the gas, which was listed by rule, and the pair may react faster in another way. Against measurements on small molecules, ωB97M-V missed three of our five marks. Its reaction enthalpies are off by 7 kJ/mol on average (8%) in 27 cases with no transition metal, which passed, and by 20 (24%) in 14 with one, which missed. Its 16 rates of abstraction are off threefold on average, which passed. Its 12 other rates are off twentyfold, and their changes between like cases by 106%, which missed. The worst are its only two of transition metals: Ti(NMe2)4 with NH3 is ten million times too slow, for no known reason, and Fe(CO)4 with H2, which changes spin, 20,000 times too fast. Its 20 activation energies are off by 7 kJ/mol (42%), which missed. In that order CCSD(T), which lacks that Ti case, is off by 6%, 16%, elevenfold, eightfold and 21%. Four more cases have no calculated rate. Nearly all the rates are of silanes and germanes, and none is of Mo, W, Ru, Rh or Ir, nor of an exchange between centres, a silylation, an addition to an oxo or a transfer of O."], "members": [{"member": "Hf(CH3O)4 + SiH4 → Hf(CH3O)3(SiH3) + CH3OH", "ωB97M-V": 149.6, "PW6B95-D3(BJ)": 147.4, "PBE0-D3(BJ)": 130.3, "r²SCAN-D4": 132.6}, {"member": "Nb(CH3O)5 + SiH4 → Nb(CH3O)4(SiH3) + CH3OH", "ωB97M-V": 130.8, "PW6B95-D3(BJ)": 122.8, "PBE0-D3(BJ)": 111.1, "r²SCAN-D4": 113.5}, {"member": "Si(OCH3)4 + SiH4 → CH3OSi(OCH3)(SiH3)OCH3 + CH3OH", "ωB97M-V": 254.5, "PW6B95-D3(BJ)": 247.5, "PBE0-D3(BJ)": 233.8, "r²SCAN-D4": 240.2}, {"member": "Ta(CH3O)5 + SiH4 → Ta(CH3O)4(SiH3) + CH3OH", "ωB97M-V": 131.8, "PW6B95-D3(BJ)": 124.2, "PBE0-D3(BJ)": 111.5, "r²SCAN-D4": 113.4}], "agreement": {"margin": 4.0, "all methods": {"on_each_member's_sign": {"agree": 4, "disagree": 0}, "on_each_pair's_order": {"agree": 5, "disagree": 0, "too_close_to_tell": 1}}, "PW6B95-D3(BJ) against ωB97M-V": {"on_each_member's_sign": {"agree": 4, "disagree": 0}, "on_each_pair's_order": {"agree": 5, "disagree": 0, "too_close_to_tell": 1}, "mean_difference": -6.2, "mean_absolute_difference_as_percent_of_the_mean_size": 3.7, "mean_absolute_difference_in_changes_between_members_as_percent_of_their_mean_size": 4.6}, "PBE0-D3(BJ) against ωB97M-V": {"on_each_member's_sign": {"agree": 4, "disagree": 0}, "on_each_pair's_order": {"agree": 5, "disagree": 0, "too_close_to_tell": 1}, "mean_difference": -20.0, "mean_absolute_difference_as_percent_of_the_mean_size": 12.0, "mean_absolute_difference_in_changes_between_members_as_percent_of_their_mean_size": 1.2}, "r²SCAN-D4 against ωB97M-V": {"on_each_member's_sign": {"agree": 4, "disagree": 0}, "on_each_pair's_order": {"agree": 5, "disagree": 0, "too_close_to_tell": 1}, "mean_difference": -16.8, "mean_absolute_difference_as_percent_of_the_mean_size": 10.0, "mean_absolute_difference_in_changes_between_members_as_percent_of_their_mean_size": 3.2}}}]}